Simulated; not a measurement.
{"material": "Pnma MoO₃(100) on Cmce Ta₃I₇(001)", "family": "junctions of semiconductors and insulators", "design": {"substrate": "Ta3I7", "film": "MoO3", "fit": 1}, "method": "One abrupt interface between two stoichiometric slabs in vacuum, at 0 K, with the film strained to the substrate. Indices are on the axes of each space group's standard setting. Each crystal was relaxed beforehand in r²SCAN+rVV10 in VASP. The learned potential PET-MAD ranked its faces and endings, and with D3 chose the arrangement, and but for magnetic metals and some other magnets set the film's thinning and inner displacements and each slab's far face, which DFT holds as they are. r²SCAN+rVV10 in our DFT code (PAW, 480 eV, dipole correction) relaxed up to 6 Å on each side of the interface, and the same atoms of each slab alone, for up to three pairs of endings. The values are those of the pair with the highest work of separation less the cost of its two cuts, which is the potential's less what the bare slabs gain in DFT. Band edges are those of the unstrained bulk crystals in HSE06, plus any spin–orbit shift from r²SCAN in VASP, lined up by the atoms' potentials in each slab's middle, and followed to the interface along any field there.", "check_against_measurements": {"summary": "The valence offsets were compared with published measurements on 103 pairs, whatever face was measured, and the conduction offsets on 40, many of them derived from measured gaps. They were 0.91 and 0.93 eV off (root mean square). Half of the valence offsets were within 0.38 eV, but 19 missed by over 1 eV, and the worst by 3.9 eV. Sorted afterwards, those with a face that is said to be made neutral by a partly filled plane, or with a warning of a field, did no better than predicting no change, and those with a gap of over 6 eV were about 1.2 eV off. The work and the dipole are unchecked. About a fifth of the library was added after this comparison: most of its magnets, ordered alloys and semimetals, every crystal of over 24 atoms, and those with Pr, Nd or a noble gas.", "properties": {"valence offset": {"bar": "missed, with a mean error in a change of 0.92 eV, against a bar of 0.35 and 1.76 for predicting no change", "least_change_taken_as_resolved": "0.95 eV"}, "conduction offset": {"bar": "missed, with a mean error in a change of 0.70 eV, against a bar of 0.35 and 1.42 for predicting no change", "least_change_taken_as_resolved": "0.95 eV"}}}, "warnings": ["Only those faces of Ta₃I₇ that have small cells were tried, so it may have one of lower energy.", "Nothing tests how far the two crystals would react in time, or whether this interface could be grown. Other faces, endings or oxygen contents can give very different values."], "caution": "Some of these results are doubtful; see the notes after them.", "substrate": {"formula": "Ta3I7", "space_group": "Cmce", "lattice_lengths_A": [15.132, 14.595, 12.597], "face": "(001)", "cells_in_the_ending": 1, "outer_planes_before_relaxing": "I₂, I₂ at 0.3 Å, Ta₂ at 2.0 Å, Ta at 2.4 Å (the cut goes through a plane of I₅, and leaves it partly filled, with I₂)", "on_the_relaxed_bare_face": "each element's outermost atom lies at a depth of 0.0 Å for I and 2.0 Å for Ta", "hse06_gap_eV": 1.24, "r2scan_rvv10_gap_without_spin_orbit_coupling_eV": 0.93, "spin_orbit_coupling_included": true, "bare_ionisation_energy_eV": 5.57, "bare_electron_affinity_eV": 4.32}, "film": {"formula": "MoO3", "space_group": "Pnma", "lattice_lengths_A": [13.616, 3.687, 3.901], "face": "(100)", "cells_in_the_ending": 1, "outer_planes_before_relaxing": "O, MoO at 1.8 Å, O at 2.2 Å", "on_the_relaxed_bare_face": "each element's outermost atom lies at a depth of 0.0 Å for O and 1.7 Å for Mo", "note": "The lattice lengths are the unstrained crystal's, and the bare levels the strained film's.", "hse06_gap_eV": 3.2, "r2scan_rvv10_gap_without_spin_orbit_coupling_eV": 2.25, "spin_orbit_coupling_included": true, "bare_ionisation_energy_eV": 9.5, "bare_electron_affinity_eV": 6.3}, "fit": "8 cells of MoO₃(100) on 1 of Ta₃I₇(001), with [01-1] along [1-10], in 110.4 Å² and 272 atoms; the film is strained by −1.0% and −3.0% in the plane and +2.3% along its normal", "values": {"valence_offset_eV": -2.48, "conduction_offset_eV": -0.52, "work_of_separation_J_per_m2": 0.15, "shortest_distance_across_A": 3.3, "interface_dipole_eV": 1.45, "alignment": "staggered (type II), with the lower conduction edge in MoO₃ and the higher valence edge in Ta₃I₇"}, "standard_errors": {}, "definitions": {"valence_offset_eV": "The film's valence edge less the substrate's.", "conduction_offset_eV": "The film's conduction edge less the substrate's.", "work_of_separation_J_per_m2": "The energy to part the interface into two relaxed slabs, with the film still strained.", "shortest_distance_across_A": "The shortest distance between an atom of the substrate and one of the film.", "interface_dipole_eV": "How far joining raises the film's levels against the substrate's, from where a common vacuum level puts them."}, "search": ["the learned potential PET-MAD, with D3's dispersion, relaxed 32 placings, and has a work of separation of 0.21 J/m² for this one", "Ta₃I₇ ends, before relaxing and in one cell of its face, in I₂, I₂ at 0.3 Å, Ta₂ at 2.0 Å, Ta at 2.4 Å (the cut goes through a plane of I₅, and leaves it partly filled, with I₂)", "MoO₃ ends, before relaxing and in one cell of its face, in O, MoO at 1.8 Å, O at 2.2 Å"], "other_endings": [], "bonding": "shortest distance across 3.30 Å (O–I, the film's atom first); contacts within 1.17 times their covalent radii and 0.7 Å of both atoms' shortest: none", "structure": {"cell_A": [[10.512, 0.0, 0.0], [0.38, 10.505, 0.0], [0.0, 0.0, 61.44]], "symbols": "I I I I Ta Ta Ta I I I I I I Ta Ta Ta I I I I I I I I Ta Ta Ta I I I I I I Ta Ta Ta I I I I I I I I Ta Ta Ta I I I I I I Ta Ta Ta I I I I I I I I Ta Ta Ta I I I I I I Ta Ta Ta I I I I O Mo O O O O Mo O O Mo O O O O Mo O O Mo O O O O Mo O O Mo O O O O Mo O O Mo O O O O Mo O O Mo O O O O Mo O O Mo O O O O Mo O O Mo O O O O Mo O O Mo O O O O Mo O O Mo O O O O Mo O O Mo O O O O Mo O O Mo O O O O Mo O O Mo O O O O Mo O O Mo O O O O Mo O O Mo O O O O Mo O O Mo O O O O Mo O O Mo O O O O Mo O O Mo O O O O Mo O O Mo O O O O Mo O O Mo O O O O Mo O O Mo O O O O Mo O O Mo O O O O Mo O O Mo O O O O Mo O O Mo O O O O Mo O", "substrate_atoms": 80, "positions_from_the_learned_potential_A": [[1.86, 9.15, 6.56], [9.62, 6.6, 6.75], [0.45, 2.34, 6.88], [8.55, 10.26, 6.88], [10.33, 8.82, 8.55], [1.57, 0.48, 8.65], [9.44, 1.11, 8.99], [1.39, 6.82, 9.74], [4.07, 9.45, 9.65], [8.09, 7.81, 9.9], [2.85, 2.67, 9.84], [9.53, 3.7, 10.09], [6.85, 1.13, 10.11], [1.44, 9.4, 10.83], [0.56, 1.66, 11.25], [9.22, 9.99, 11.24], [4.08, 6.67, 12.86], [10.53, 8.2, 12.94], [2.31, 0.28, 12.94], [1.29, 4.11, 13.06], [6.74, 9.36, 13.06], [5.09, 2.95, 13.18], [7.76, 5.53, 13.18], [9.14, 1.42, 13.26], [6.01, 6.9, 14.89], [3.78, 4.75, 14.89], [6.51, 4.15, 15.29], [4.47, 8.95, 16.04], [1.78, 6.36, 16.04], [8.25, 7.95, 16.21], [2.65, 2.55, 16.21], [6.42, 1.55, 16.39], [9.11, 4.14, 16.39], [4.38, 6.36, 17.13], [4.88, 3.61, 17.54], [7.11, 5.76, 17.54], [1.75, 9.08, 19.16], [5.81, 7.55, 19.24], [3.13, 4.98, 19.24], [9.6, 6.4, 19.36], [4.15, 1.14, 19.36], [0.36, 2.3, 19.48], [8.58, 10.23, 19.48], [6.82, 3.83, 19.56], [10.33, 8.86, 21.19], [1.66, 0.51, 21.19], [9.45, 1.1, 21.59], [1.36, 6.81, 22.34], [4.04, 9.39, 22.34], [8.09, 7.8, 22.51], [2.8, 2.7, 22.51], [9.53, 3.7, 22.69], [6.85, 1.11, 22.69], [1.44, 9.4, 23.43], [0.57, 1.64, 23.83], [9.23, 10.0, 23.83], [4.08, 6.67, 25.46], [10.53, 8.2, 25.54], [2.31, 0.28, 25.54], [1.29, 4.11, 25.66], [6.74, 9.36, 25.66], [5.09, 2.95, 25.78], [7.76, 5.53, 25.78], [9.14, 1.42, 25.86], [6.0, 6.91, 27.48], [3.77, 4.73, 27.48], [6.51, 4.16, 27.89], [4.45, 8.94, 28.65], [1.77, 6.36, 28.61], [8.27, 7.95, 28.91], [2.66, 2.52, 28.8], [6.5, 1.57, 28.94], [9.14, 4.22, 29.07], [4.35, 6.34, 29.74], [4.9, 3.53, 30.2], [7.02, 5.74, 30.11], [5.83, 7.54, 31.85], [3.1, 4.94, 31.8], [4.29, 1.32, 31.91], [6.95, 3.9, 32.14], [3.36, 5.25, 54.88], [3.29, 5.18, 53.22], [2.04, 3.96, 52.94], [4.73, 4.03, 52.66], [0.71, 2.68, 50.76], [3.4, 2.74, 50.5], [2.15, 1.54, 50.21], [2.07, 1.47, 48.54], [2.16, 4.09, 47.91], [2.23, 4.16, 46.24], [0.74, 2.77, 45.96], [3.32, 2.69, 45.68], [2.08, 4.02, 43.81], [4.66, 3.94, 43.53], [3.16, 2.55, 43.25], [3.22, 2.64, 41.58], [3.32, 5.26, 40.94], [3.25, 5.2, 39.28], [2.01, 3.99, 38.96], [4.7, 4.06, 38.72], [0.67, 2.72, 36.7], [3.35, 2.77, 36.5], [2.1, 1.57, 36.17], [2.05, 1.54, 34.5], [0.64, 2.63, 54.88], [0.57, 2.55, 53.22], [9.83, 1.34, 52.94], [2.01, 1.4, 52.66], [8.5, 0.06, 50.76], [0.68, 0.11, 50.5], [10.32, 9.41, 50.21], [10.24, 9.35, 48.54], [9.95, 1.47, 47.91], [10.02, 1.54, 46.24], [8.53, 0.14, 45.96], [0.6, 0.07, 45.68], [9.86, 1.39, 43.81], [1.94, 1.31, 43.53], [0.82, 10.43, 43.25], [0.5, 0.01, 41.58], [0.59, 2.63, 40.94], [0.53, 2.58, 39.28], [9.78, 1.38, 38.97], [1.95, 1.41, 38.71], [8.47, 0.09, 36.7], [0.65, 0.15, 36.44], [10.28, 9.44, 36.16], [10.21, 9.37, 34.5], [8.62, 5.25, 54.88], [8.55, 5.18, 53.22], [7.3, 3.96, 52.94], [9.99, 4.03, 52.66], [5.96, 2.68, 50.76], [8.65, 2.74, 50.5], [7.4, 1.54, 50.21], [7.33, 1.47, 48.54], [7.42, 4.09, 47.91], [7.49, 4.16, 46.24], [6.0, 2.77, 45.96], [8.57, 2.69, 45.68], [7.33, 4.02, 43.81], [9.92, 3.94, 43.53], [8.41, 2.55, 43.25], [8.48, 2.64, 41.58], [8.57, 5.26, 40.94], [8.51, 5.2, 39.28], [7.27, 3.98, 38.96], [9.95, 4.06, 38.7], [5.93, 2.71, 36.71], [8.61, 2.78, 36.47], [7.37, 1.56, 36.16], [7.3, 1.52, 34.49], [5.9, 2.63, 54.88], [5.82, 2.55, 53.22], [4.58, 1.34, 52.94], [7.26, 1.4, 52.66], [3.24, 0.06, 50.76], [5.93, 0.11, 50.5], [5.06, 9.41, 50.21], [4.99, 9.35, 48.54], [4.7, 1.47, 47.91], [4.76, 1.54, 46.24], [3.27, 0.14, 45.96], [5.85, 0.07, 45.68], [4.61, 1.39, 43.81], [7.19, 1.31, 43.53], [6.07, 10.43, 43.25], [5.76, 0.01, 41.58], [5.85, 2.63, 40.94], [5.79, 2.57, 39.28], [4.52, 1.38, 38.96], [7.21, 1.41, 38.7], [3.21, 0.08, 36.7], [5.9, 0.14, 36.43], [5.02, 9.44, 36.16], [4.94, 9.35, 34.49], [3.17, 0.0, 54.88], [3.48, 10.43, 53.22], [2.23, 9.22, 52.94], [4.92, 9.28, 52.66], [0.9, 7.93, 50.76], [3.59, 7.99, 50.5], [2.34, 6.79, 50.21], [2.26, 6.72, 48.54], [2.35, 9.34, 47.91], [2.42, 9.42, 46.24], [0.93, 8.02, 45.96], [3.51, 7.95, 45.68], [2.27, 9.27, 43.81], [4.85, 9.19, 43.53], [3.35, 7.81, 43.25], [3.41, 7.89, 41.58], [3.13, 0.01, 40.94], [3.45, 10.45, 39.28], [2.2, 9.24, 38.96], [4.89, 9.31, 38.7], [0.87, 7.96, 36.7], [3.55, 8.02, 36.47], [2.3, 6.81, 36.16], [2.27, 6.74, 34.49], [0.83, 7.88, 54.88], [0.76, 7.81, 53.22], [10.02, 6.59, 52.94], [2.2, 6.65, 52.66], [8.69, 5.31, 50.76], [0.87, 5.37, 50.5], [10.13, 4.16, 50.21], [10.05, 4.09, 48.54], [10.14, 6.72, 47.91], [10.21, 6.79, 46.24], [8.72, 5.39, 45.96], [0.79, 5.32, 45.68], [10.05, 6.65, 43.81], [2.13, 6.56, 43.53], [0.63, 5.18, 43.25], [0.69, 5.26, 41.58], [0.78, 7.89, 40.94], [0.72, 7.83, 39.28], [9.97, 6.64, 38.96], [2.14, 6.67, 38.7], [8.65, 5.35, 36.71], [0.83, 5.4, 36.43], [10.08, 4.19, 36.16], [9.99, 4.11, 34.49], [8.43, 0.0, 54.88], [8.74, 10.43, 53.22], [7.49, 9.22, 52.94], [10.18, 9.28, 52.66], [6.15, 7.93, 50.76], [8.84, 7.99, 50.5], [7.59, 6.79, 50.21], [7.52, 6.72, 48.54], [7.61, 9.34, 47.91], [7.68, 9.42, 46.24], [6.19, 8.02, 45.96], [8.76, 7.95, 45.68], [7.52, 9.27, 43.81], [10.11, 9.19, 43.53], [8.6, 7.81, 43.25], [8.67, 7.89, 41.58], [8.38, 0.01, 40.94], [8.7, 10.45, 39.28], [7.46, 9.24, 38.96], [10.15, 9.31, 38.7], [6.12, 7.96, 36.7], [8.81, 8.03, 36.47], [7.57, 6.82, 36.17], [7.52, 6.75, 34.49], [6.08, 7.88, 54.88], [6.01, 7.81, 53.22], [4.77, 6.59, 52.94], [7.45, 6.65, 52.66], [3.43, 5.31, 50.76], [6.12, 5.37, 50.5], [4.87, 4.16, 50.21], [4.8, 4.09, 48.54], [4.89, 6.72, 47.91], [4.95, 6.79, 46.24], [3.46, 5.39, 45.96], [6.04, 5.32, 45.68], [4.8, 6.65, 43.81], [7.38, 6.56, 43.53], [5.88, 5.18, 43.25], [5.94, 5.26, 41.58], [6.04, 7.89, 40.94], [5.98, 7.83, 39.28], [4.71, 6.64, 38.96], [7.4, 6.66, 38.7], [3.4, 5.34, 36.71], [6.08, 5.39, 36.4], [4.82, 4.17, 36.17], [4.71, 4.08, 34.5]], "relaxed_positions_A": [[1.86, 9.15, 6.56], [9.62, 6.6, 6.75], [0.45, 2.34, 6.88], [8.55, 10.26, 6.88], [10.33, 8.82, 8.55], [1.57, 0.48, 8.65], [9.44, 1.11, 8.99], [1.39, 6.82, 9.74], [4.07, 9.45, 9.65], [8.09, 7.81, 9.9], [2.85, 2.67, 9.84], [9.53, 3.7, 10.09], [6.85, 1.13, 10.11], [1.44, 9.4, 10.83], [0.56, 1.66, 11.25], [9.22, 9.99, 11.24], [4.08, 6.67, 12.86], [10.53, 8.2, 12.94], [2.31, 0.28, 12.94], [1.29, 4.11, 13.06], [6.74, 9.36, 13.06], [5.09, 2.95, 13.18], [7.76, 5.53, 13.18], [9.14, 1.42, 13.26], [6.01, 6.9, 14.89], [3.78, 4.75, 14.89], [6.51, 4.15, 15.29], [4.47, 8.95, 16.04], [1.78, 6.36, 16.04], [8.25, 7.95, 16.21], [2.65, 2.55, 16.21], [6.42, 1.55, 16.39], [9.11, 4.14, 16.39], [4.38, 6.36, 17.13], [4.88, 3.61, 17.54], [7.11, 5.76, 17.54], [1.75, 9.08, 19.16], [5.81, 7.55, 19.24], [3.13, 4.98, 19.24], [9.6, 6.4, 19.36], [4.15, 1.14, 19.36], [0.36, 2.3, 19.48], [8.58, 10.23, 19.48], [6.82, 3.83, 19.56], [10.33, 8.86, 21.19], [1.66, 0.51, 21.19], [9.45, 1.1, 21.59], [1.36, 6.81, 22.34], [4.04, 9.39, 22.34], [8.09, 7.8, 22.51], [2.8, 2.7, 22.51], [9.53, 3.7, 22.69], [6.85, 1.11, 22.69], [1.44, 9.4, 23.43], [0.57, 1.64, 23.83], [9.23, 10.0, 23.83], [4.08, 6.67, 25.46], [10.53, 8.2, 25.54], [2.31, 0.28, 25.54], [1.29, 4.11, 25.66], [6.74, 9.36, 25.66], [5.09, 2.95, 25.78], [7.76, 5.53, 25.78], [9.14, 1.42, 25.86], [6.0, 6.9, 27.5], [3.79, 4.74, 27.5], [6.54, 4.12, 27.86], [4.47, 8.96, 28.64], [1.77, 6.37, 28.61], [8.27, 7.95, 28.89], [2.68, 2.56, 28.83], [6.49, 1.57, 28.98], [9.13, 4.21, 29.04], [4.33, 6.39, 29.76], [4.92, 3.59, 30.18], [7.01, 5.75, 30.08], [5.84, 7.58, 31.84], [3.12, 4.96, 31.83], [4.28, 1.36, 31.95], [6.97, 3.94, 32.14], [3.35, 5.26, 54.86], [3.28, 5.18, 53.2], [2.03, 3.97, 52.92], [4.72, 4.03, 52.63], [0.7, 2.68, 50.73], [3.39, 2.74, 50.47], [2.13, 1.54, 50.18], [2.06, 1.47, 48.52], [2.15, 4.09, 47.88], [2.22, 4.17, 46.22], [0.73, 2.77, 45.94], [3.31, 2.7, 45.66], [2.06, 4.02, 43.78], [4.65, 3.94, 43.5], [3.14, 2.56, 43.22], [3.21, 2.64, 41.55], [3.3, 5.26, 40.91], [3.23, 5.19, 39.25], [1.99, 3.97, 38.96], [4.69, 4.06, 38.69], [0.64, 2.71, 36.81], [3.33, 2.77, 36.54], [2.07, 1.55, 36.24], [1.98, 1.53, 34.57], [0.63, 2.63, 54.86], [0.55, 2.56, 53.2], [9.82, 1.34, 52.92], [2.0, 1.4, 52.63], [8.48, 0.06, 50.73], [0.66, 0.12, 50.47], [10.3, 9.42, 50.18], [10.23, 9.35, 48.52], [9.94, 1.47, 47.88], [10.01, 1.54, 46.22], [8.52, 0.14, 45.94], [0.58, 0.07, 45.66], [9.85, 1.4, 43.78], [1.93, 1.32, 43.5], [0.8, 10.44, 43.22], [0.49, 0.01, 41.55], [0.58, 2.64, 40.91], [0.51, 2.57, 39.25], [9.75, 1.38, 38.96], [1.93, 1.41, 38.69], [8.45, 0.09, 36.79], [0.62, 0.13, 36.49], [10.24, 9.42, 36.23], [10.16, 9.34, 34.57], [8.6, 5.26, 54.86], [8.53, 5.18, 53.2], [7.29, 3.97, 52.92], [9.97, 4.03, 52.63], [5.95, 2.68, 50.73], [8.64, 2.74, 50.47], [7.39, 1.54, 50.18], [7.32, 1.47, 48.52], [7.41, 4.09, 47.88], [7.47, 4.17, 46.22], [5.98, 2.77, 45.94], [8.56, 2.7, 45.66], [7.32, 4.02, 43.78], [9.9, 3.94, 43.5], [8.4, 2.56, 43.22], [8.46, 2.64, 41.55], [8.56, 5.26, 40.91], [8.49, 5.19, 39.25], [7.25, 3.97, 38.96], [9.94, 4.07, 38.7], [5.91, 2.71, 36.8], [8.59, 2.77, 36.53], [7.33, 1.55, 36.23], [7.29, 1.51, 34.56], [5.88, 2.63, 54.86], [5.81, 2.56, 53.2], [4.56, 1.34, 52.92], [7.25, 1.4, 52.63], [3.23, 0.06, 50.73], [5.92, 0.12, 50.47], [5.05, 9.42, 50.18], [4.97, 9.35, 48.52], [4.68, 1.47, 47.88], [4.75, 1.54, 46.22], [3.26, 0.14, 45.94], [5.84, 0.07, 45.66], [4.6, 1.4, 43.78], [7.18, 1.32, 43.5], [6.06, 10.44, 43.22], [5.74, 0.01, 41.55], [5.84, 2.64, 40.91], [5.76, 2.57, 39.25], [4.5, 1.37, 38.96], [7.19, 1.41, 38.69], [3.19, 0.09, 36.78], [5.88, 0.14, 36.47], [4.98, 9.42, 36.23], [4.91, 9.33, 34.56], [3.16, 0.0, 54.86], [3.47, 10.44, 53.2], [2.22, 9.22, 52.92], [4.91, 9.28, 52.63], [0.88, 7.94, 50.73], [3.58, 7.99, 50.47], [2.32, 6.79, 50.18], [2.25, 6.72, 48.52], [2.34, 9.35, 47.88], [2.41, 9.42, 46.22], [0.92, 8.02, 45.94], [3.5, 7.95, 45.66], [2.25, 9.28, 43.78], [4.84, 9.19, 43.5], [3.33, 7.81, 43.22], [3.4, 7.89, 41.55], [3.11, 0.01, 40.91], [3.42, 10.44, 39.25], [2.19, 9.22, 38.96], [4.88, 9.32, 38.69], [0.84, 7.96, 36.8], [3.53, 8.02, 36.53], [2.27, 6.8, 36.24], [2.21, 6.76, 34.57], [0.82, 7.88, 54.86], [0.74, 7.81, 53.2], [10.01, 6.59, 52.92], [2.18, 6.66, 52.63], [8.67, 5.31, 50.73], [0.85, 5.37, 50.47], [10.11, 4.17, 50.18], [10.04, 4.1, 48.52], [10.13, 6.72, 47.88], [10.2, 6.79, 46.22], [8.71, 5.4, 45.94], [0.77, 5.32, 45.66], [10.04, 6.65, 43.78], [2.12, 6.57, 43.5], [0.61, 5.18, 43.22], [0.68, 5.26, 41.55], [0.77, 7.89, 40.91], [0.7, 7.82, 39.25], [9.94, 6.63, 38.96], [2.12, 6.66, 38.69], [8.64, 5.34, 36.81], [0.81, 5.39, 36.48], [10.05, 4.17, 36.24], [9.95, 4.1, 34.57], [8.41, 0.0, 54.86], [8.72, 10.44, 53.2], [7.48, 9.22, 52.92], [10.16, 9.28, 52.63], [6.14, 7.94, 50.73], [8.83, 7.99, 50.47], [7.58, 6.79, 50.18], [7.51, 6.72, 48.52], [7.6, 9.35, 47.88], [7.66, 9.42, 46.22], [6.17, 8.02, 45.94], [8.75, 7.95, 45.66], [7.51, 9.28, 43.78], [10.09, 9.19, 43.5], [8.59, 7.81, 43.22], [8.65, 7.89, 41.55], [8.37, 0.01, 40.91], [8.68, 10.44, 39.25], [7.44, 9.22, 38.96], [10.13, 9.32, 38.69], [6.1, 7.96, 36.79], [8.78, 8.02, 36.54], [7.53, 6.8, 36.25], [7.51, 6.73, 34.58], [6.07, 7.88, 54.86], [6.0, 7.81, 53.2], [4.75, 6.59, 52.92], [7.44, 6.66, 52.63], [3.42, 5.31, 50.73], [6.11, 5.37, 50.47], [4.86, 4.17, 50.18], [4.78, 4.1, 48.52], [4.87, 6.72, 47.88], [4.94, 6.79, 46.22], [3.45, 5.4, 45.94], [6.03, 5.32, 45.66], [4.79, 6.65, 43.78], [7.37, 6.57, 43.5], [5.87, 5.18, 43.22], [5.93, 5.26, 41.55], [6.03, 7.89, 40.91], [5.95, 7.82, 39.25], [4.69, 6.63, 38.96], [7.38, 6.66, 38.69], [3.38, 5.34, 36.81], [6.07, 5.39, 36.49], [4.79, 4.17, 36.26], [4.7, 4.09, 34.59]], "largest_force_eV_per_A": 0.047}, "notes_on_the_results": {"warnings": ["Ta₃I₇'s bare levels, and so the dipole, are those of its partly filled plane, and may be far from a real surface's. So may the line-up, where the crystals hardly bond.", "The joined cell has next to no gap in r²SCAN, so the offsets depend on how the states there are filled."]}, "run_times": ["structure search with the learned potential PET-MAD and D3 (272 atoms): 1,534 s on 16 vCPUs (AMD EPYC).", "r²SCAN+rVV10 potentials and edges of a bulk crystal in our DFT code, 2 runs (16 to 40 atoms): 6 to 30 s each on 16 vCPUs (AMD EPYC, Intel Xeon).", "HSE06 band edges of a bulk crystal in our DFT code (40 atoms): 36 s on 60 vCPUs (AMD EPYC).", "HSE06 band edges of a bulk crystal in our DFT code (16 atoms): 13 s on 16 vCPUs (Intel Xeon).", "r²SCAN+rVV10 relaxation of a slab in our DFT code, 4 runs (80 to 272 atoms): 131 to 3,724 s each on 16 vCPUs (AMD EPYC, Intel Xeon).", "r²SCAN+rVV10 single point of a slab in our DFT code, 3 runs (80 to 272 atoms): 70 to 272 s each on 16 vCPUs (AMD EPYC)."]}